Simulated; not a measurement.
{"series": "Selective deposition: HfCpCl₃ [trichloro(cyclopentadienyl)hafnium] on a layer of AcOH [acetic acid] on each surface", "what_changes": "the surface", "about": "These values are gathered from the members' own records, and the series may have further members that aren't given here. A pair of members is compared in the methods that have both. The methods disagree on it if two put it in opposite orders, each by more than any stated margin, and it's otherwise too close to tell if one is within that margin. Signs are counted likewise. A percentage is null where the mean size is within the margin. Agreement between methods doesn't show that they're right.", "quantities": [{"quantity": "the whole precursor's adsorption energy on the full layer, in eV", "methods_and_checks": ["Plane-wave PAW DFT on slabs in the DFT code. Learned potentials proposed the structures, r²SCAN+rVV10 converged them, and any other method is a single point on those. Energies have no zero-point terms. Each member has the fastest of its searched reactions, by transition-state theory at 250 °C and 10 Pa, so the sort can change along the series. A product can fall back until its by-product leaves, or until a further step uses it up, which is assumed to take a second. An H atom that splits off an arriving molecule on a metal is assumed not to return. The layer is one packing in a small periodic cell, on an ideal slab, and a missing molecule repeats in every cell. A real layer has a range of gaps, and boundaries and dirt, and can spread aside to make room. A co-reactant can also change it, as by hydrolysing a silane's remaining ligands. So these numbers don't say whether a real film grows. No barrier in a layer has been checked against a measurement. Forty cases on layers were searched again, from another seed and with twice the effort. In r²SCAN+rVV10, 76 bound states moved by 0.06 eV on average (5% of the binding), and three were lower by 0.2 to 0.9 eV. 126 reactions' tops moved by 0.15 eV (13% of their mean distance from the gas's level): 12 were lower by 0.2 to 1.3 eV, and 14 higher by 0.2 to 1.0. So the fastest rate at 250 °C moved over a hundredfold on 17 of 75 faces. Both searches share their potentials and their rules for sites, and can miss the same path. These are calculated steps on ideal slabs, and no forecast of whether or where a film grows, even where the methods agree. A rule that we built on such steps called 22 of 50 published cases of selective deposition rightly (44%), where always saying “no selectivity” gets 25."], "members": [{"member": "amorphous HfO₂ with 6.7 OH per nm²", "r²SCAN+rVV10": -1.13, "rev-vdW-DF2": -0.96, "optB88-vdW": -1.18, "HSE06-D3(BJ)": -1.23, "ωB97M-V": -1.26}, {"member": "amorphous SiO₂ with 4.1 OH per nm²", "r²SCAN+rVV10": -0.92, "rev-vdW-DF2": -0.78, "optB88-vdW": -1.05, "HSE06-D3(BJ)": -0.99, "ωB97M-V": -1.01}, {"member": "amorphous Si₃N₄ with 4.3 NH₂ and 4.3 NH per nm²", "r²SCAN+rVV10": -1.01, "rev-vdW-DF2": -0.72, "optB88-vdW": -1.05, "HSE06-D3(BJ)": -1.03, "ωB97M-V": -1.27}, {"member": "bare Cu(111)", "r²SCAN+rVV10": -0.43, "rev-vdW-DF2": -0.37, "optB88-vdW": -0.55}, {"member": "bare Ru(0001)", "r²SCAN+rVV10": -0.46, "rev-vdW-DF2": -0.37, "optB88-vdW": -0.56}, {"member": "bare W(110)", "r²SCAN+rVV10": -0.58, "rev-vdW-DF2": -0.51, "optB88-vdW": -0.69}], "agreement": {"margin": 0.1, "all methods": {"on_each_member's_sign": {"agree": 6, "disagree": 0}, "on_each_pair's_order": {"agree": 12, "disagree": 0, "too_close_to_tell": 3}}, "rev-vdW-DF2 against r²SCAN+rVV10": {"on_each_member's_sign": {"agree": 6, "disagree": 0}, "on_each_pair's_order": {"agree": 13, "disagree": 0, "too_close_to_tell": 2}, "mean_difference": 0.137, "mean_absolute_difference_as_percent_of_the_mean_size": 18.1, "mean_absolute_difference_in_changes_between_members_as_percent_of_their_mean_size": 27.3}, "optB88-vdW against r²SCAN+rVV10": {"on_each_member's_sign": {"agree": 6, "disagree": 0}, "on_each_pair's_order": {"agree": 13, "disagree": 0, "too_close_to_tell": 2}, "mean_difference": -0.0917, "mean_absolute_difference_as_percent_of_the_mean_size": 12.1, "mean_absolute_difference_in_changes_between_members_as_percent_of_their_mean_size": 12.2}, "HSE06-D3(BJ) against r²SCAN+rVV10": {"on_each_member's_sign": {"agree": 3, "disagree": 0}, "on_each_pair's_order": {"agree": 2, "disagree": 0, "too_close_to_tell": 1}, "mean_difference": -0.0633, "mean_absolute_difference_as_percent_of_the_mean_size": 6.2, "mean_absolute_difference_in_changes_between_members_as_percent_of_their_mean_size": 38.1}, "ωB97M-V against r²SCAN+rVV10": {"on_each_member's_sign": {"agree": 3, "disagree": 0}, "on_each_pair's_order": {"agree": 1, "disagree": 0, "too_close_to_tell": 2}, "mean_difference": -0.16, "mean_absolute_difference_as_percent_of_the_mean_size": 15.7, "mean_absolute_difference_in_changes_between_members_as_percent_of_their_mean_size": 81.0}}}, {"quantity": "the energy of the fastest reaction's top on the full layer, from the reactants, in eV", "methods_and_checks": ["Plane-wave PAW DFT on slabs in the DFT code. Learned potentials proposed the structures, r²SCAN+rVV10 converged them, and any other method is a single point on those. Energies have no zero-point terms. Each member has the fastest of its searched reactions, by transition-state theory at 250 °C and 10 Pa, so the sort can change along the series. A product can fall back until its by-product leaves, or until a further step uses it up, which is assumed to take a second. An H atom that splits off an arriving molecule on a metal is assumed not to return. The layer is one packing in a small periodic cell, on an ideal slab, and a missing molecule repeats in every cell. A real layer has a range of gaps, and boundaries and dirt, and can spread aside to make room. A co-reactant can also change it, as by hydrolysing a silane's remaining ligands. So these numbers don't say whether a real film grows. No barrier in a layer has been checked against a measurement. Forty cases on layers were searched again, from another seed and with twice the effort. In r²SCAN+rVV10, 76 bound states moved by 0.06 eV on average (5% of the binding), and three were lower by 0.2 to 0.9 eV. 126 reactions' tops moved by 0.15 eV (13% of their mean distance from the gas's level): 12 were lower by 0.2 to 1.3 eV, and 14 higher by 0.2 to 1.0. So the fastest rate at 250 °C moved over a hundredfold on 17 of 75 faces. Both searches share their potentials and their rules for sites, and can miss the same path. These are calculated steps on ideal slabs, and no forecast of whether or where a film grows, even where the methods agree. A rule that we built on such steps called 22 of 50 published cases of selective deposition rightly (44%), where always saying “no selectivity” gets 25."], "members": [{"member": "amorphous HfO₂ with 6.7 OH per nm²", "note": "The layer leaves no site for exchange of its C₅H₅ with the face's O–H. The layer leaves no site for exchange of its Cl with the face's O–H. The clean face's reaction HfCpCl₃ → Hf(C₅H₅)Cl₂* + Cl* wasn't searched here. The products of an attack at the O that anchors the inhibitor, with a ligand going to the face's Hf didn't keep their bonds as DFT relaxed them."}, {"member": "amorphous SiO₂ with 4.1 OH per nm²", "note": "[C₂H₃O₂]* + HfCpCl₃ → Cl* + [C₂H₃O₂]Hf(C₅H₅)Cl₂, where the inhibitor's group is in square brackets.", "r²SCAN+rVV10": 0.16, "rev-vdW-DF2": 0.33, "optB88-vdW": -0.01, "HSE06-D3(BJ)": 0.21, "ωB97M-V": -0.03}, {"member": "amorphous Si₃N₄ with 4.3 NH₂ and 4.3 NH per nm²", "note": "N–H* + HfCpCl₃ → N–Hf(C₅H₅)Cl₂* + HCl.", "r²SCAN+rVV10": 0.78, "rev-vdW-DF2": 1.0, "optB88-vdW": 0.68, "HSE06-D3(BJ)": 0.81, "ωB97M-V": 0.63}, {"member": "bare Cu(111)", "note": "[C₂H₃O₂]* + HfCpCl₃ → Cl* + [C₂H₃O₂]Hf(C₅H₅)Cl₂*, where the inhibitor's group is in square brackets.", "r²SCAN+rVV10": 0.21, "rev-vdW-DF2": 0.73, "optB88-vdW": 0.47}, {"member": "bare Ru(0001)", "note": "[C₂H₃O₂]* + HfCpCl₃ → Cl* + [C₂H₃O₂]Hf(C₅H₅)Cl₂*, where the inhibitor's group is in square brackets. Its product has no bond to the surface, and may desorb.", "r²SCAN+rVV10": 1.92, "rev-vdW-DF2": 2.17, "optB88-vdW": 1.88}, {"member": "bare W(110)", "note": "HfCpCl₃ → Hf(C₅H₅)Cl₂* + Cl*. Somewhere on its path inhibitors have moved across the face, with no barrier calculated for that.", "r²SCAN+rVV10": 1.9, "rev-vdW-DF2": 2.19, "optB88-vdW": 1.93}], "agreement": {"margin": 0.1, "all methods": {"on_each_member's_sign": {"agree": 4, "disagree": 0, "too_close_to_tell": 1}, "on_each_pair's_order": {"agree": 8, "disagree": 0, "too_close_to_tell": 2}}, "rev-vdW-DF2 against r²SCAN+rVV10": {"on_each_member's_sign": {"agree": 5, "disagree": 0}, "on_each_pair's_order": {"agree": 8, "disagree": 0, "too_close_to_tell": 2}, "mean_difference": 0.29, "mean_absolute_difference_as_percent_of_the_mean_size": 29.2, "mean_absolute_difference_in_changes_between_members_as_percent_of_their_mean_size": 14.8}, "optB88-vdW against r²SCAN+rVV10": {"on_each_member's_sign": {"agree": 4, "disagree": 0, "too_close_to_tell": 1}, "on_each_pair's_order": {"agree": 8, "disagree": 0, "too_close_to_tell": 2}, "mean_difference": -0.004, "mean_absolute_difference_as_percent_of_the_mean_size": 12.1, "mean_absolute_difference_in_changes_between_members_as_percent_of_their_mean_size": 19.0}, "HSE06-D3(BJ) against r²SCAN+rVV10": {"on_each_member's_sign": {"agree": 2, "disagree": 0}, "on_each_pair's_order": {"agree": 1, "disagree": 0}, "mean_difference": 0.04, "mean_absolute_difference_as_percent_of_the_mean_size": 8.5, "mean_absolute_difference_in_changes_between_members_as_percent_of_their_mean_size": 3.2}, "ωB97M-V against r²SCAN+rVV10": {"on_each_member's_sign": {"agree": 1, "disagree": 0, "too_close_to_tell": 1}, "on_each_pair's_order": {"agree": 1, "disagree": 0}, "mean_difference": -0.17, "mean_absolute_difference_as_percent_of_the_mean_size": 36.2, "mean_absolute_difference_in_changes_between_members_as_percent_of_their_mean_size": 6.5}}}, {"quantity": "the whole precursor's adsorption energy on the layer with one molecule missing, in eV", "methods_and_checks": ["Plane-wave PAW DFT on slabs in the DFT code. Learned potentials proposed the structures, r²SCAN+rVV10 converged them, and any other method is a single point on those. Energies have no zero-point terms. Each member has the fastest of its searched reactions, by transition-state theory at 250 °C and 10 Pa, so the sort can change along the series. A product can fall back until its by-product leaves, or until a further step uses it up, which is assumed to take a second. An H atom that splits off an arriving molecule on a metal is assumed not to return. The layer is one packing in a small periodic cell, on an ideal slab, and a missing molecule repeats in every cell. A real layer has a range of gaps, and boundaries and dirt, and can spread aside to make room. A co-reactant can also change it, as by hydrolysing a silane's remaining ligands. So these numbers don't say whether a real film grows. No barrier in a layer has been checked against a measurement. Forty cases on layers were searched again, from another seed and with twice the effort. In r²SCAN+rVV10, 76 bound states moved by 0.06 eV on average (5% of the binding), and three were lower by 0.2 to 0.9 eV. 126 reactions' tops moved by 0.15 eV (13% of their mean distance from the gas's level): 12 were lower by 0.2 to 1.3 eV, and 14 higher by 0.2 to 1.0. So the fastest rate at 250 °C moved over a hundredfold on 17 of 75 faces. Both searches share their potentials and their rules for sites, and can miss the same path. These are calculated steps on ideal slabs, and no forecast of whether or where a film grows, even where the methods agree. A rule that we built on such steps called 22 of 50 published cases of selective deposition rightly (44%), where always saying “no selectivity” gets 25."], "members": [{"member": "amorphous HfO₂ with 6.7 OH per nm²", "r²SCAN+rVV10": -1.14, "rev-vdW-DF2": -0.95, "optB88-vdW": -1.22, "HSE06-D3(BJ)": -1.27, "ωB97M-V": -1.3}, {"member": "amorphous SiO₂ with 4.1 OH per nm²", "r²SCAN+rVV10": -0.94, "rev-vdW-DF2": -0.78, "optB88-vdW": -1.02, "HSE06-D3(BJ)": -0.96, "ωB97M-V": -1.03}, {"member": "amorphous Si₃N₄ with 4.3 NH₂ and 4.3 NH per nm²", "r²SCAN+rVV10": -1.46, "rev-vdW-DF2": -1.17, "optB88-vdW": -1.5, "HSE06-D3(BJ)": -1.54, "ωB97M-V": -1.71}, {"member": "bare Cu(111)", "r²SCAN+rVV10": -0.5, "rev-vdW-DF2": -0.39, "optB88-vdW": -0.63}, {"member": "bare Ru(0001)", "r²SCAN+rVV10": -0.44, "rev-vdW-DF2": -0.34, "optB88-vdW": -0.57}, {"member": "bare W(110)", "note": "The full layer's own pose binds less well without the missing molecule.", "r²SCAN+rVV10": -0.42, "rev-vdW-DF2": -0.35, "optB88-vdW": -0.54}], "agreement": {"margin": 0.1, "all methods": {"on_each_member's_sign": {"agree": 6, "disagree": 0}, "on_each_pair's_order": {"agree": 12, "disagree": 0, "too_close_to_tell": 3}}, "rev-vdW-DF2 against r²SCAN+rVV10": {"on_each_member's_sign": {"agree": 6, "disagree": 0}, "on_each_pair's_order": {"agree": 12, "disagree": 0, "too_close_to_tell": 3}, "mean_difference": 0.153, "mean_absolute_difference_as_percent_of_the_mean_size": 18.8, "mean_absolute_difference_in_changes_between_members_as_percent_of_their_mean_size": 18.3}, "optB88-vdW against r²SCAN+rVV10": {"on_each_member's_sign": {"agree": 6, "disagree": 0}, "on_each_pair's_order": {"agree": 12, "disagree": 0, "too_close_to_tell": 3}, "mean_difference": -0.0967, "mean_absolute_difference_as_percent_of_the_mean_size": 11.8, "mean_absolute_difference_in_changes_between_members_as_percent_of_their_mean_size": 8.3}, "HSE06-D3(BJ) against r²SCAN+rVV10": {"on_each_member's_sign": {"agree": 3, "disagree": 0}, "on_each_pair's_order": {"agree": 3, "disagree": 0}, "mean_difference": -0.0767, "mean_absolute_difference_as_percent_of_the_mean_size": 6.5, "mean_absolute_difference_in_changes_between_members_as_percent_of_their_mean_size": 21.2}, "ωB97M-V against r²SCAN+rVV10": {"on_each_member's_sign": {"agree": 3, "disagree": 0}, "on_each_pair's_order": {"agree": 3, "disagree": 0}, "mean_difference": -0.167, "mean_absolute_difference_as_percent_of_the_mean_size": 14.1, "mean_absolute_difference_in_changes_between_members_as_percent_of_their_mean_size": 30.8}}}, {"quantity": "the energy of the fastest reaction's top on the layer with one molecule missing, from the reactants, in eV", "methods_and_checks": ["Plane-wave PAW DFT on slabs in the DFT code. Learned potentials proposed the structures, r²SCAN+rVV10 converged them, and any other method is a single point on those. Energies have no zero-point terms. Each member has the fastest of its searched reactions, by transition-state theory at 250 °C and 10 Pa, so the sort can change along the series. A product can fall back until its by-product leaves, or until a further step uses it up, which is assumed to take a second. An H atom that splits off an arriving molecule on a metal is assumed not to return. The layer is one packing in a small periodic cell, on an ideal slab, and a missing molecule repeats in every cell. A real layer has a range of gaps, and boundaries and dirt, and can spread aside to make room. A co-reactant can also change it, as by hydrolysing a silane's remaining ligands. So these numbers don't say whether a real film grows. No barrier in a layer has been checked against a measurement. Forty cases on layers were searched again, from another seed and with twice the effort. In r²SCAN+rVV10, 76 bound states moved by 0.06 eV on average (5% of the binding), and three were lower by 0.2 to 0.9 eV. 126 reactions' tops moved by 0.15 eV (13% of their mean distance from the gas's level): 12 were lower by 0.2 to 1.3 eV, and 14 higher by 0.2 to 1.0. So the fastest rate at 250 °C moved over a hundredfold on 17 of 75 faces. Both searches share their potentials and their rules for sites, and can miss the same path. These are calculated steps on ideal slabs, and no forecast of whether or where a film grows, even where the methods agree. A rule that we built on such steps called 22 of 50 published cases of selective deposition rightly (44%), where always saying “no selectivity” gets 25."], "members": [{"member": "amorphous HfO₂ with 6.7 OH per nm²", "note": "O–H* + HfCpCl₃ → O–HfCl₃* + CpH. Somewhere on its path other bonds changed too, or an inhibitor was pushed up.", "r²SCAN+rVV10": 0.79, "rev-vdW-DF2": 0.88, "optB88-vdW": 0.52, "HSE06-D3(BJ)": 0.7, "ωB97M-V": 0.9}, {"member": "amorphous SiO₂ with 4.1 OH per nm²", "note": "O–H* + HfCpCl₃ → O–Hf(C₅H₅)Cl₂* + HCl.", "r²SCAN+rVV10": -0.26, "rev-vdW-DF2": -0.11, "optB88-vdW": -0.47, "HSE06-D3(BJ)": -0.24, "ωB97M-V": -0.36}, {"member": "amorphous Si₃N₄ with 4.3 NH₂ and 4.3 NH per nm²", "note": "N–H* + HfCpCl₃ → N–Hf(C₅H₅)Cl₂* + HCl.", "r²SCAN+rVV10": 0.17, "rev-vdW-DF2": 0.41, "optB88-vdW": 0.1, "HSE06-D3(BJ)": 0.17, "ωB97M-V": 0.02}, {"member": "bare Cu(111)", "note": "HfCpCl₃ → Hf(C₅H₅)Cl₂* + Cl*. Its top is a constrained structure, and no saddle. Somewhere on its path inhibitors have moved across the face, with no barrier calculated for that.", "r²SCAN+rVV10": -0.92, "rev-vdW-DF2": -0.52, "optB88-vdW": -0.83}, {"member": "bare Ru(0001)", "note": "[C₂H₃O₂]* + HfCpCl₃ → Cl* + [C₂H₃O₂]Hf(C₅H₅)Cl₂*, where the inhibitor's group is in square brackets.", "r²SCAN+rVV10": 0.32, "rev-vdW-DF2": 0.66, "optB88-vdW": 0.36}, {"member": "bare W(110)", "note": "[C₂H₃O₂]* + HfCpCl₃ → Cl* + [C₂H₃O₂]Hf(C₅H₅)Cl₂*, where the inhibitor's group is in square brackets. Its product has no bond to the surface, and may desorb.", "r²SCAN+rVV10": 1.74, "rev-vdW-DF2": 2.08, "optB88-vdW": 1.8}], "agreement": {"margin": 0.1, "all methods": {"on_each_member's_sign": {"agree": 5, "disagree": 0, "too_close_to_tell": 1}, "on_each_pair's_order": {"agree": 15, "disagree": 0}}, "rev-vdW-DF2 against r²SCAN+rVV10": {"on_each_member's_sign": {"agree": 6, "disagree": 0}, "on_each_pair's_order": {"agree": 15, "disagree": 0}, "mean_difference": 0.26, "mean_absolute_difference_as_percent_of_the_mean_size": 37.1, "mean_absolute_difference_in_changes_between_members_as_percent_of_their_mean_size": 13.4}, "optB88-vdW against r²SCAN+rVV10": {"on_each_member's_sign": {"agree": 5, "disagree": 0, "too_close_to_tell": 1}, "on_each_pair's_order": {"agree": 15, "disagree": 0}, "mean_difference": -0.06, "mean_absolute_difference_as_percent_of_the_mean_size": 17.6, "mean_absolute_difference_in_changes_between_members_as_percent_of_their_mean_size": 16.4}, "HSE06-D3(BJ) against r²SCAN+rVV10": {"on_each_member's_sign": {"agree": 3, "disagree": 0}, "on_each_pair's_order": {"agree": 3, "disagree": 0}, "mean_difference": -0.0233, "mean_absolute_difference_as_percent_of_the_mean_size": 9.0, "mean_absolute_difference_in_changes_between_members_as_percent_of_their_mean_size": 10.5}, "ωB97M-V against r²SCAN+rVV10": {"on_each_member's_sign": {"agree": 2, "disagree": 0, "too_close_to_tell": 1}, "on_each_pair's_order": {"agree": 3, "disagree": 0}, "mean_difference": -0.0467, "mean_absolute_difference_as_percent_of_the_mean_size": 29.5, "mean_absolute_difference_in_changes_between_members_as_percent_of_their_mean_size": 24.8}}}]}